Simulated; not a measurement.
{"property": "nucleation of a metal on a surface: a small cluster, flat against heaped", "metal": "Ag", "atoms": 4, "substrate": "θ-TaN(0001), with a full layer of NH in the places of the next N", "series": ["Ag clusters on θ-TaN(0001), with a full layer of NH in the places of the next N, by the number of atoms", "Clusters of 4 atoms on θ-TaN(0001), with a full layer of NH in the places of the next N, by the metal", "Clusters of 4 Ag atoms, by the substrate"], "slab": "The slab was cut from the bulk crystal, with 7 atomic layers, and Ta outermost on both sides before its top was covered. The lowest 3 are held at the bulk's places. Its cell has 108 atoms. θ-TaN has the structure of WC, and isn't the usual hexagonal phase, ε. Barrier films are mostly cubic or amorphous. The full, ordered layer is an idealised ending.", "method": "Plane-wave PAW DFT, with a dipole correction, a 3×3 k-mesh and 0.15 eV of Gaussian smearing, from which the energies are extrapolated to none. PBEsol (cutoff 510 eV) chose the structures. r²SCAN+rVV10 (510 eV) and RPBE (510 eV) relaxed those again wherever they give a value, with no wider search. All are on r²SCAN+rVV10's lattice. In the DFT code each final energy had a search for lower electronic states with collinear spins, which doesn't try every magnetic order. There is no spin–orbit, zero-point or thermal term, and no vibrations were calculated. The free atom is in each method's lowest state, which needn't be the real atom's.", "search": "The learned potentials PET-MAD-S v1.6.0 and PET-OMat-S v1.0.0 (with D3) and a third one relaxed 450 random, grown and altered starts, and any that split or came within 4.3 Å of its periodic image was dropped. PBEsol at 450 eV on a 2×2 k-mesh shifted off Γ began to relax 17 of their low structures, and went on with 8, of which 4 had the full settings. A potential also chose some of the relaxations' steps, but every structure here ends on DFT's own forces (at most 0.06 eV/Å, or 0.08 in the other relaxed methods). In r²SCAN+rVV10 the lone adatom is a lower one, at another site or spin than the one that is printed, from a separate search for its diffusion in the same cell. The clusters had no such search, so that is left out of the agreement on the binding's sign.", "definitions": "A cluster is heaped if an atom sits on top of others, or stands over 1.2 Å above one and clearly further from the slab, so an upright one counts. Any other is called flat, and can be tilted, puckered or even three-dimensional. Either may be a saddle. One under which a bond of the slab has parted counts apart, as reacted. Reactions, alloying and defects weren't searched for. But for their difference, the energies are of the lower of flat and heaped, and a positive binding is a gain.", "known_errors": "This method missed our own marks against measurements. In r²SCAN+rVV10, dimers' binding on metals had a median error of 47% (0.09 eV; always guessing the measured median gives 34%), too strong in 6 of 14, with the right sign in 10 of 11 changes over 0.1 eV. Lone atoms' binding, nearly all on metals, had a median error of 26% (0.53 eV; always guessing the measured median gives 15%), too strong in 21 of 26, with the right sign in 48 of 62 changes over 0.1 eV. Whether the flat cluster of six is the lower gave the observed wetting in 50 of 59 pairs, and wrongly said 'wets' in 9 and 'does not wet' in 0, while guessing that metals alone are wetted gets 50. No nitride, silica or passivated face was among these. A search of twice the effort from another seed, on 25 random pairs of this sort, ended over 0.1 eV lower for 8 of 129 structures and as much higher for 1 (by at most 1.2 eV, or 11% of that one's binding against free atoms). It found 6 forms that the first hadn't, and missed 3. With a denser mesh (and a metal one layer thicker) or a wider sheet, the binding per atom of 12 clusters of four against free atoms moved by at most 0.09 eV (2%). Heaped less flat moved by at most 0.11 eV (10% of its mean size), but for one case whose new search missed the lowest heap, by 2.0 eV.", "doubts": ["Some of these results are doubtful; see the notes after them."], "energies_eV": {"heaped less flat, for the whole cluster (positive if flat is lower)": {"PBEsol": -0.36, "RPBE": -0.06}, "binding per atom, against lone adatoms": {"PBEsol": 1.09, "r²SCAN+rVV10": 1.02, "RPBE": 0.84}, "binding of the last atom, against a lone adatom": {"PBEsol": 1.33, "r²SCAN+rVV10": 1.18, "RPBE": 1.26}, "energy per atom over the bulk metal": {"PBEsol": 1.49, "r²SCAN+rVV10": 1.53, "RPBE": 1.0}, "binding per atom, against free atoms": {"PBEsol": 1.6, "r²SCAN+rVV10": 1.64, "RPBE": 1.01}, "binding against two clusters, of 2 and 2 atoms": {"PBEsol": 1.11, "r²SCAN+rVV10": 1.11, "RPBE": 0.77}}, "agreement_on_the_sign": {"heaped less flat, for the whole cluster (positive if flat is lower)": "all 2 methods agree", "binding per atom, against lone adatoms": "all 2 methods agree"}, "changes_of_form": ["In r²SCAN+rVV10 the flat cluster became heaped."], "structures_in_PBEsol": {"surface_cell_ang": [[10.15, 0.0], [-5.07, 8.79]], "flat": {"shape": "planar", "raised_atoms": 0, "distances_between_neighbours_ang": [2.62, 2.68, 2.68, 2.68, 2.69], "each_atom's_nearest_in_the_slab_ang": ["H 2.52, H 2.64, H 2.66", "H 2.52, H 2.64, H 2.64", "H 2.61, H 2.61, H 2.87", "H 2.57, H 2.69, H 2.70"], "heights_over_the_clean_slab's_highest_atom_but_H_ang": [2.98, 2.97, 3.15, 3.12], "largest_move_of_a_slab_atom_but_H_ang": 0.03, "bader_charge_e": -0.11, "atoms'_Hirshfeld_moments_muB": [0.0, 0.0, 0.0, 0.0], "moment_of_the_cell_muB": 0.0, "work_function_eV": 3.97, "binding_within_the_cluster_lifted_off_and_frozen_eV": 5.35, "binding_of_that_frozen_cluster_to_the_slab_eV": 0.68, "distance_to_its_periodic_image_ang": 5.5, "atoms_from_its_middle_ang": ["Ag 1.13 0.66 -0.07", "Ag -1.13 -0.66 -0.08", "Ag 1.17 -2.02 0.09", "Ag -1.18 2.02 0.06"], "nearest_slab_atoms_ang": ["H -0.43 0.75 -2.05", "H 2.11 -0.84 -2.03", "H -0.33 -2.25 -2.03", "H -2.92 -0.76 -2.02", "H 2.12 2.15 -2.02", "H -2.87 2.11 -2.03", "H -0.39 3.54 -2.03", "H 2.13 -3.69 -2.03", "N -0.39 0.67 -3.08"]}, "heaped": {"shape": "planar", "raised_atoms": 3, "distances_between_neighbours_ang": [2.6, 2.65, 2.65, 2.73, 2.73], "each_atom's_nearest_in_the_slab_ang": ["H 2.20, H 2.30, H 2.30, N 2.45, N 2.64, N 2.64", "H 4.02", "H 2.61, H 2.75", "H 2.62, H 2.77"], "heights_over_the_clean_slab's_highest_atom_but_H_ang": [1.91, 4.5, 3.28, 3.3], "largest_move_of_a_slab_atom_but_H_ang": 0.07, "bader_charge_e": -0.02, "atoms'_Hirshfeld_moments_muB": [0.0, 0.0, 0.0, 0.0], "moment_of_the_cell_muB": 0.0, "work_function_eV": 3.83, "binding_within_the_cluster_lifted_off_and_frozen_eV": 5.35, "binding_of_that_frozen_cluster_to_the_slab_eV": 1.04, "distance_to_its_periodic_image_ang": 6.5, "atoms_from_its_middle_ang": ["Ag 0.02 0.05 -1.34", "Ag -0.07 -0.13 1.25", "Ag 2.06 -1.13 0.03", "Ag -2.01 1.22 0.05"], "nearest_slab_atoms_ang": ["H 1.02 1.78 -2.26", "H -2.09 -0.06 -2.23", "H 0.98 -1.83 -2.24", "N 0.81 1.42 -3.21", "N 0.81 -1.62 -3.23", "N -1.82 -0.10 -3.23", "H 3.28 -0.14 -2.22", "H -1.77 2.78 -2.22", "Ta -0.07 -0.10 -4.43", "H 3.31 -3.01 -2.22", "H -4.27 1.37 -2.22"]}}, "lone_adatom": {"binding_against_the_free_atom_eV": {"PBEsol": 0.51, "r²SCAN+rVV10": 0.62, "RPBE": 0.17}, "in_PBEsol": {"each_atom's_nearest_in_the_slab_ang": ["H 2.33, H 2.33, H 2.38"], "heights_over_the_clean_slab's_highest_atom_but_H_ang": [2.78], "largest_move_of_a_slab_atom_but_H_ang": 0.02, "bader_charge_e": -0.21, "atoms'_Hirshfeld_moments_muB": [0.0], "moment_of_the_cell_muB": 0.0, "work_function_eV": 3.95}}, "free_atom's_unpaired_electrons": {"PBEsol": 1.0, "r²SCAN+rVV10": 1.0, "RPBE": 1.0}, "bulk_metal_cohesive_energy_eV": {"PBEsol": 3.09, "r²SCAN+rVV10": 3.17, "RPBE": 2.02}, "clean_slab_in_PBEsol": {"work_function_eV": 2.85}, "other_runs": "Those of the lone adatom, the clean slab and the other references are in this pair's record of two atoms, and each smaller cluster's in its own.", "notes_on_the_results": {"doubts": ["The lone adatom is only metastable. A separate search found one that stretches or opens a bond of the surface, and is more strongly bound by 0.20 eV in r²SCAN+rVV10 (24% of its binding).", "With 4 Ag a learned potential gave a lower structure that came too near its periodic image, such as an endless chain, so a larger cell may hold a lower and longer shape.", "The program questioned the state or energy of the lone adatom in r²SCAN+rVV10 (lower_energy_magnetic_state, unconfirmed_state), the flat cluster of 3 in r²SCAN+rVV10 (lower_energy_magnetic_state), the heaped cluster of 3 in r²SCAN+rVV10 (lower_energy_magnetic_state) and the clean slab in r²SCAN+rVV10 (lower_energy_magnetic_state).", "The clean slab is magnetic in r²SCAN+rVV10, which may be an artefact, and the energies there include whatever of that magnetism the metal quenches."]}, "run_times": ["relaxations with a learned potential, and not DFT, 4 runs (112 atoms): 1 to 23 s each on one shared H100.", "search for a cluster's structures on the learned potential PET-MAD-S v1.6.0 (112 atoms): 441 s on 8 vCPUs (AMD EPYC).", "search for a cluster's structures on the learned potential PET-OMat-S v1.0.0 (112 atoms): 390 s on 8 vCPUs (AMD EPYC).", "PBEsol points of a first look at a cluster (first steps chosen on PET-MAD-S v1.6.0, corrected to them), in the DFT code, 6 runs (112 atoms): 101 to 597 s each on 8 vCPUs (AMD EPYC, Intel Xeon).", "PBEsol points of a first look at a cluster (first steps chosen on PET-OMat-S v1.0.0, corrected to them), in the DFT code, 7 runs (112 atoms): 105 to 605 s each on 8 vCPUs (AMD EPYC, Intel Xeon).", "PBEsol points of a first look at a cluster, in the DFT code, 4 runs (112 atoms): 109 to 180 s each on 8 vCPUs (AMD EPYC, AMD EPYC 9755).", "PBEsol points that relax a cluster, with the search for lower states (first steps chosen on PET-OMat-S v1.0.0, corrected to them), in the DFT code, 2 runs (112 atoms): 1,315 to 1,540 s each on 32 vCPUs (AMD EPYC 9755, Intel Xeon).", "PBEsol points that relax a cluster, with the search for lower states (first steps chosen on PET-MAD-S v1.6.0, corrected to them), in the DFT code (112 atoms): 794 s on 32 vCPUs (AMD EPYC 9755).", "PBEsol points that relax a cluster, with the search for lower states, in the DFT code (112 atoms): 837 s on 32 vCPUs (AMD EPYC 9755).", "r²SCAN+rVV10 points that relax a cluster, with the search for lower states (first steps chosen on PET-MAD-S v1.6.0, corrected to them), in the DFT code (112 atoms): 6,299 s on 32 vCPUs (AMD EPYC 9755).", "RPBE points that relax a cluster, with the search for lower states (first steps chosen on PET-MAD-S v1.6.0, corrected to them), in the DFT code (112 atoms): 812 s on 32 vCPUs (AMD EPYC).", "PBEsol single points of a cluster lifted off its slab, with the search for lower states, in the DFT code, 2 runs (4 atoms): 14 to 25 s each on 8 vCPUs (AMD EPYC, AMD EPYC 9755).", "r²SCAN+rVV10 points that relax a cluster, with the search for lower states, in the DFT code (112 atoms): 5,814 s on 32 vCPUs (AMD EPYC 9755).", "RPBE points that relax a cluster, with the search for lower states, in the DFT code (112 atoms): 1,392 s on 32 vCPUs (Intel Xeon)."]}